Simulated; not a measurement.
{"formula": "La4Ni3Ge12", "space_group": "Pmm2", "property": "Bader charges", "method": {"name": "r²SCAN, with Bader's analysis of the density", "program": "our DFT code", "known_error": "In our tests on over 100 crystals, our DFT code's and VASP's mean charges of an element differed by 0.01 e in the median, and by about 0.3 e at most, in perchlorates, where our DFT code's match a calculation with all the electrons."}, "notes": ["Sites are numbered by element in the order of the structure's list, and are given only where an element's atoms differ by 0.05 e or more.", "A Bader charge is not an oxidation state: in a salt it's usually smaller, and in an alloy it also counts how the atoms share the space.", "Our own script averages the atoms' charges, and gives any maximum of the density on a bond between two like atoms of a non-metal or metalloid to those atoms.", "Electrons between the atoms, as in an electride, count as an atom's unless the density has a maximum there."], "values": {"mean_charges_e": {"La": 1.47, "Ni": -0.44, "Ge": -0.38}, "charges_of_unlike_sites_e": {"Ge1": -0.13, "Ge2": -0.12, "Ge3": -0.28, "Ge4": -0.11, "Ge5": -0.8, "Ge6": -0.8, "Ge7": -0.28, "Ge8": -0.15, "Ge9": -0.79, "Ge10": -0.1, "Ge11": -0.1, "Ge12": -0.9}, "mean_basin_volumes_Å3": {"La": 21.6, "Ni": 14.3, "Ge": 21.3}}, "structure": {"cell": {"a": 4.134, "b": 4.21, "c": 22.1}, "sites": [["La", "1a", 0, 0, 0], ["La", "1a", 0, 0, 0.331], ["La", "1c", 0.5, 0, 0.4964], ["La", "1c", 0.5, 0, 0.8308], ["Ni", "1b", 0, 0.5, 0.5559], ["Ni", "1b", 0, 0.5, 0.77], ["Ni", "1d", 0.5, 0.5, 0.2729], ["Ge", "1a", 0, 0, 0.6076], ["Ge", "1a", 0, 0, 0.7188], ["Ge", "1b", 0, 0.5, 0.1077], ["Ge", "1b", 0, 0.5, 0.2198], ["Ge", "1b", 0, 0.5, 0.4481], ["Ge", "1b", 0, 0.5, 0.8785], ["Ge", "1c", 0.5, 0, 0.1087], ["Ge", "1c", 0.5, 0, 0.2202], ["Ge", "1d", 0.5, 0.5, 0.3802], ["Ge", "1d", 0.5, 0.5, 0.6076], ["Ge", "1d", 0.5, 0.5, 0.7189], ["Ge", "1d", 0.5, 0.5, 0.947]], "relaxed_in": "r²SCAN", "starting_structure": "a guess, made by putting other elements into another crystal's structure, and relaxing or resizing it with learned potentials"}, "ground_state": {"method": "r²SCAN", "program": "our DFT code", "energy_above_hull_meV_per_atom": 37, "magnetic_order": "none"}, "run_times": {"this_property": ["Our DFT code, r²SCAN single point with Bader charges (19 atoms, 240 k-points): 71 s on 16 vCPUs (Intel Xeon)."]}}